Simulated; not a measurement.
{"property": "how strain changes a point defect's energies", "host": "4H-SiC", "formula": "SiC", "defect": "P on a site of Si paired with an interstitial O", "symbol": "P_Si–O_i", "method": "Plane-wave PAW DFT, in a supercell of 160 sites with one k-point away from Γ, Gaussian smearing of 0.01 eV and no symmetry, at 0 K and without vibrations, dispersion or spin–orbit coupling. Each charge starts from its own lowest site, structure and spin, which a search of many sites, rebonded shapes and random moves had found in r²SCAN and HSE06, without strain and with an older build. HSE06 relaxed the atoms to 0.005 eV/Å without strain, and to 0.01 at each strain of the series. DD-r²SCAN and r²SCAN each moved the atoms again, without strain. Each method has its own lattice and elastic constants, and its cutoff's middle is 510 eV in HSE06, 570 eV in DD-r²SCAN and 570 eV in r²SCAN. DD-r²SCAN is a dielectric-dependent global hybrid on r²SCAN, whose 15.1% of exact exchange is the inverse of r²SCAN's optical permittivity. G₀W₀ gives only the slope of the host's gap, on r²SCAN's orbitals and lattice and among 6×6×2 k-points. Each relaxed cell was searched for lower electronic states. A strained one starts from the unstrained structure and magnetic order, so another form may come lower under strain. Dipoles come from the stress less the perfect supercell's, averaged over the defect's own symmetry. Charged formation energies have Kumagai and Oba's correction, with r²SCAN's static permittivity and its slope in the strain. Their dipoles take the band edge's own slope, in place of the program's estimated offset.", "known_error": "Against measurements, and as a share of their mean size, HSE06 missed the volumes of 12 dopants in Si, Ge, GaAs and diamond by 20% on average, the pressure shifts of 16 levels in Si, Ge, GaAs and InP by 19%, and the traceless dipoles of 6 defects in Si and diamond by 26%, with every clear sign right. Most of those levels' shifts are largely the band's own. No other host was checked, and so no oxide or nitride.", "definitions": "Strain and stress are positive in tension. The conventional cell's a lies along x and its b in the plane of x and y, and tensors are listed as xx, yy, zz, yz, xz and xy. The elastic dipole is minus the formation energy's slope in the strain, with the atoms' chemical potentials fixed. The relaxation volume is that energy's slope in the pressure, where 1 Å³ is 6.24 meV/GPa. It's the crystal's change of volume at a fixed number of sites. An atom's listed neighbours are only its nearest, and may leave out bonds that are over about a tenth longer. A charged defect's values depend on where its electrons go, and have the Fermi level tied to the valence band's top unless they name the conduction band. Where a strain splits either edge, dipoles and slopes take its mean, while the series takes the highest valence state and the lowest conduction one. Under biaxial strain the crystal is a film on the named plane with a free face, and under uniaxial stress a bar along the named direction with free sides, both by linear elasticity. Slopes are for the printed orientation under each equivalent plane or direction. The series takes at each sign the one that lowers the energy most, as if the defect could turn. Each charge is oriented and turned by itself, so the difference of two charges' printed slopes needn't be a level's. The values hold only for the printed form and its copies under the host's symmetry. Any form on an unlike site or along an unlike bond (basal instead of along c, or the reverse) wasn't strained, though it can lie close in energy and have slopes of the other sign.", "notes": [], "host_crystal": {"space_group": "P6_3mc", "a_b_c_Å": {"HSE06": [3.073, 3.073, 10.056], "DD-r²SCAN": [3.069, 3.069, 10.048], "r²SCAN": [3.078, 3.078, 10.077]}, "volume_per_atom_Å3": {"HSE06": 10.28, "DD-r²SCAN": 10.25, "r²SCAN": 10.33}, "bulk_modulus_GPa": {"HSE06": 232, "DD-r²SCAN": 235, "r²SCAN": 227}, "elastic_constants_in_HSE06_GPa": {"C11": 528, "C12": 115, "C13": 57, "C33": 577, "C44": 171, "C66": 207}, "band_gap_eV": {"HSE06": 3.15, "DD-r²SCAN": 3.51, "r²SCAN": 2.61}, "gap_under_pressure_meV_per_GPa": {"HSE06": 2.3, "DD-r²SCAN": 3.0, "r²SCAN": 2.3, "G₀W₀": 4.4}, "dipole_to_add_per_unit_charge_for_the_conduction_band_in_HSE06_eV": [-2.6, -2.6, 6.8, 0.0, 0.0, 0.0]}, "states": [{"charge": 1, "net_spin_μB": 0, "structure_in_HSE06": {"point_group_within_0.1_Å": "1", "in_words": "One O lies between the sites, with 1 C at 1.38 Å and 1 Si at 1.60 Å. One P has 4 C at 1.78 to 1.82 Å, and lies 0.15 Å from a site of Si, which in the perfect crystal has 4 neighbours at a mean 1.88 Å. One C has 1 O at 1.38 Å, 1 P at 1.78 Å and 2 Si at 1.88 to 1.91 Å, and lies 0.47 Å from a site of C, which in the perfect crystal has 4 neighbours at a mean 1.88 Å. The host's other largest moves are Si by 0.43 Å.", "nearest_atoms_Å": ["C 0.33 -0.40 0.32", "O 0.84 -0.08 -0.93", "P -1.17 0.49 0.61", "Si 0.48 -0.39 -2.46", "C -1.14 0.48 2.39", "C -2.59 -0.38 -0.11", "C -1.10 2.15 -0.11", "Si 0.41 -2.26 0.60", "Si 1.99 0.50 0.61"]}, "Bader_charges_and_volumes_in_HSE06": "O -1.51 e and 9.9 Å³; P +2.65 e and 6.0 Å³; C -1.39 e and 11.3 Å³; the perfect host's C -2.86 e and 16.3 Å³; the perfect host's Si +2.86 e and 4.3 Å³", "elastic_dipole_eV": {"HSE06": [5.2, 1.5, 24.0, -0.5, -1.8, 1.9], "DD-r²SCAN": [5.3, 1.4, 24.4, -0.7, -2.1, 2.0], "r²SCAN": [5.5, 1.7, 24.2, -0.6, -2.0, 2.0]}, "relaxation_volume_Å3": {"HSE06": 7.1, "DD-r²SCAN": 7.1, "r²SCAN": 7.5}, "relaxation_volume_with_the_Fermi_level_at_the_conduction_band_Å3": {"HSE06": 7.5, "DD-r²SCAN": 7.6, "r²SCAN": 7.8}, "slopes_of_the_formation_energy": {"meV_per_%_of_biaxial_strain": {"(0 0 1)": {"HSE06": -19, "DD-r²SCAN": -22, "r²SCAN": -29}}, "meV_per_%_of_strain_under_uniaxial_stress": {"[1 0 0]": {"HSE06": -30, "DD-r²SCAN": -32, "r²SCAN": -35}, "[1 1 0]": {"HSE06": -16, "DD-r²SCAN": -18, "r²SCAN": -21}, "[0 1 0]": {"HSE06": 24, "DD-r²SCAN": 24, "r²SCAN": 20}}}}, {"charge": -1, "net_spin_μB": 0, "structure_in_HSE06": {"point_group_within_0.1_Å": "m", "in_words": "One P has 1 O at 1.76 Å and 4 C at 1.87 to 1.91 Å, and lies on a site of Si, which in the perfect crystal has 4 neighbours at a mean 1.88 Å. One O lies between the sites, with 1 P at 1.76 Å and 3 Si at 1.78 to 1.80 Å.", "nearest_atoms_Å": ["P 0.00 -0.83 -0.30", "O 0.00 0.83 0.30", "Si 0.00 0.86 2.08", "Si 1.45 1.70 -0.30", "Si -1.46 1.70 -0.30", "C 1.57 -0.13 -1.03", "C -1.57 -0.13 -1.03", "C 0.00 -1.05 1.56", "C 0.00 -2.63 -0.94"]}, "Bader_charges_and_volumes_in_HSE06": "P +2.35 e and 6.6 Å³; O -1.75 e and 8.3 Å³", "elastic_dipole_eV": {"HSE06": [7.1, 9.6, 13.8, 0.2, 0.0, 0.0], "DD-r²SCAN": [7.4, 9.9, 14.2, 0.3, 0.0, 0.0], "r²SCAN": [7.3, 9.9, 14.2, 0.3, 0.0, 0.0]}, "relaxation_volume_Å3": {"HSE06": 7.0, "DD-r²SCAN": 7.2, "r²SCAN": 7.4}, "relaxation_volume_with_the_Fermi_level_at_the_conduction_band_Å3": {"HSE06": 6.7, "DD-r²SCAN": 6.7, "r²SCAN": 7.1}, "slopes_of_the_formation_energy": {"meV_per_%_of_biaxial_strain": {"(0 0 1)": {"HSE06": -140, "DD-r²SCAN": -147, "r²SCAN": -147}}, "meV_per_%_of_strain_under_uniaxial_stress": {"[1 0 0]": {"HSE06": -41, "DD-r²SCAN": -43, "r²SCAN": -43}, "[1 1 0], [0 1 0]": {"HSE06": -63, "DD-r²SCAN": -66, "r²SCAN": -67}}}}], "levels": [{"transition": "(+1/-1)", "above_the_valence_band_eV": {"HSE06": 2.27, "DD-r²SCAN": 2.37, "r²SCAN": 1.82}, "growth_of_its_distance_from_the_valence_band_meV_per_GPa": {"HSE06": 0, "DD-r²SCAN": 0, "r²SCAN": 0}, "growth_of_its_distance_from_the_conduction_band_meV_per_GPa": {"HSE06": 2, "DD-r²SCAN": 3, "r²SCAN": 2}}], "agreement_of_the_methods": "Each of the defect's volumes and slopes has 3 methods. Of the 11 that aren't close to zero, they agree on every sign, and their range is a median 6% of the largest size.", "series_in_HSE06": {"hydrostatic_pressure": {"volume_change_%": [-1.5, 0.0, 1.5], "pressure_GPa": [3.6, 0.0, -3.38], "band_gap_eV": [3.153, 3.146, 3.138], "charge_+1": {"change_in_formation_energy_meV": [157, 0, -152], "the_same_at_the_conduction_band_meV": [164, 0, -160], "mean_distance_from_O_to_its_1_nearest_C_Å": [1.382, 1.383, 1.384], "mean_distance_from_P_to_its_4_nearest_C_Å": [1.789, 1.797, 1.806]}, "charge_-1": {"change_in_formation_energy_meV": [156, 0, -151], "mean_distance_from_P_to_its_1_nearest_O_Å": [1.753, 1.76, 1.766], "mean_distance_from_O_to_its_1_nearest_P_Å": [1.753, 1.76, 1.766]}, "(+1/-1)_above_the_valence_band_eV": [2.271]}, "biaxial_strain_on_(0 0 1)": {"strain_%": [-2.0, -1.0, 0.0, 1.0, 2.0], "stress_GPa": [-13.7, -6.58, 0.0, 6.06, 11.62], "volume_change_per_unit_strain": 1.8, "band_gap_eV": [2.986, 3.073, 3.146, 3.145, 3.042], "rise_of_the_valence_top_beyond_its_mean_slope_meV": [13, 3, 0, 64, 161], "charge_+1": {"change_in_formation_energy_meV": [32, 17, 0, 40, 105], "the_same_at_the_conduction_band_meV": [-128, -56, 0, 39, 1], "mean_distance_from_O_to_its_1_nearest_C_Å": [1.372, 1.378, 1.383, 1.389, 1.394], "mean_distance_from_P_to_its_4_nearest_C_Å": [1.778, 1.788, 1.797, 1.807, 1.817]}, "charge_-1": {"change_in_formation_energy_meV": [264, 136, 0, -204, -442], "mean_distance_from_P_to_its_1_nearest_O_Å": [1.739, 1.749, 1.76, 1.77, 1.78], "mean_distance_from_O_to_its_1_nearest_P_Å": [1.739, 1.749, 1.76, 1.77, 1.78]}}, "uniaxial_stress_along_[1 0 0]_unless_another_is_named": {"strain_%": [-1.0, 0.0, 1.0], "stress_GPa": [-5.12, 0.0, 4.87], "volume_change_per_unit_strain": 0.71, "band_gap_eV": [3.04, 3.146, 3.069], "rise_of_the_valence_top_beyond_its_mean_slope_meV": [55, 0, 50], "charge_+1": {"direction": ["[0 1 0]", null, "[1 0 0]"], "change_in_formation_energy_meV": [30, 0, 18], "the_same_at_the_conduction_band_meV": [-77, 0, -59], "mean_distance_from_O_to_its_1_nearest_C_Å": [1.382, 1.383, 1.386], "mean_distance_from_P_to_its_4_nearest_C_Å": [1.794, 1.797, 1.801]}, "charge_-1": {"direction": ["[1 0 0]", null, "[1 1 0]"], "change_in_formation_energy_meV": [-14, 0, -112], "mean_distance_from_P_to_its_1_nearest_O_Å": [1.759, 1.76, 1.766], "mean_distance_from_O_to_its_1_nearest_P_Å": [1.759, 1.76, 1.766]}}}, "run_times": ["HSE06 relaxation and search for lower states of the perfect supercell, in the DFT code (160 atoms): 21 s on one H100.", "HSE06 relaxation and search for lower states, in the DFT code, 2 runs (161 atoms): 1,329 to 1,363 s each on 8 vCPUs (AMD EPYC 9755).", "HSE06 relaxations and searches for lower states under strain of the perfect supercell, in the DFT code, 5 runs (160 atoms): 33 to 60 s each on one H200.", "HSE06 relaxations and searches for lower states under strain, in the DFT code, 2 runs (161 atoms): 6,593 to 6,842 s each on 8 vCPUs (Intel Xeon).", "DD-r²SCAN relaxation and search for lower states of the perfect supercell, in the DFT code (160 atoms): 26 s on one H100.", "DD-r²SCAN relaxation and search for lower states, in the DFT code, 2 runs (161 atoms): 1,086 to 1,128 s each on 8 vCPUs (Intel Xeon).", "r²SCAN relaxation and search for lower states of the perfect supercell, in the DFT code (160 atoms): 89 s on 8 vCPUs (AMD EPYC).", "r²SCAN relaxation and search for lower states, in the DFT code, 2 runs (161 atoms): 105 to 108 s each on 8 vCPUs (Intel Xeon)."]}